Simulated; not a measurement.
{"material": "Pm-3m TmMg(110) on P4₂/mnm TiO₂(110)", "family": "metals on semiconductors and insulators", "design": {"substrate": "TiO2", "film": "TmMg", "fit": 1}, "method": "One abrupt interface between two stoichiometric slabs in vacuum, at 0 K, with the film strained to the substrate. Each crystal was relaxed beforehand in r²SCAN+rVV10 in VASP. The learned potential PET-MAD ranked its faces and endings, and with D3 chose the arrangement, and but for a ferromagnet set the film's thinning and inner displacements and each slab's far face, which DFT holds as they are. r²SCAN+rVV10 in our DFT code (PAW, 480 eV, dipole correction) relaxed up to 6 Å on each side of the interface, and the same atoms of each slab alone, for up to three pairs of endings. The values are those of the pair with the highest work of separation less what its two cuts cost in the potential. Band edges are those of the unstrained bulk crystals in HSE06, plus any spin–orbit shift from r²SCAN in VASP, lined up by the atoms' potentials in each slab's middle, and followed to the interface along any field there.", "check_against_measurements": {"summary": "The barriers were compared with published measurements on 249 pairs, whatever face was measured and with a pair's two barriers related by its measured gap, and were 0.45 eV off for electrons and 0.53 for holes (root mean square), with the largest misses on wide gaps. Their differences between two substrates under one metal beat predicting none, though for electrons only narrowly without the gaps of over 5 eV, but those between two metals on one substrate didn't: they were 0.44 eV off against 0.38, though 70% of those measured at 0.2 eV or more had the right sign. The works were compared with those of 62 pairs, mostly from liquid drops on ceramics or glass and then raised by 28% (the median by which the solid metals' calculated surface energies exceed their liquids' measured surface tensions), and were 0.76 J/m² too high on average, most of all on nitrides, SiC and diamond, and their differences were worse than predicting none (1.04 against 0.54 J/m²). The dipole is unchecked. Where two metals' barriers were calculated to differ by 0.65 eV or more, the measured difference was typically a third of that, so a ranking of metals is the calculation's, and may not hold in real contacts. The 25 electron barriers that were calculated at 0.6 eV or less, with 1.5 eV or more for holes, were 0.5 eV too low on average. About a fifth of the library was added after this comparison: most of its magnets, ordered alloys and semimetals, every crystal of over 24 atoms, and those with Pr, Nd or a noble gas. Eleven electron barriers with those metals, seven of them Cr's, were then 0.77 eV off, or 0.43 without Cr on BN, which was 2.2 eV too low. Three more were stopped unfinished.", "properties": {"electron barrier": {"bar": "missed, with an error in a change of substrate of 0.63 eV, against a bar of 0.40 and 1.31 for predicting no change", "least_change_taken_as_resolved": "0.65 eV"}, "hole barrier": {"bar": "missed, with an error in a change of substrate of 0.80 eV, against a bar of 0.40 and 1.71 for predicting no change", "least_change_taken_as_resolved": "0.8 eV"}}, "failed": {"a barrier's change between two metals on one substrate": "an error of 0.44 eV, against a bar of 0.40 and 0.38 for predicting no change", "work of separation": "an error in a change of 1.04 J/m², against a bar of 0.45 and 0.54 for predicting no change"}}, "warnings": ["The 4f electrons of Tm are held in the core, as for a trivalent atom.", "Nothing tests whether the two crystals would react, or whether this interface could be grown. Other faces, endings or oxygen contents can give very different values."], "caution": "Some of these results are doubtful; see the notes after them.", "substrate": {"formula": "TiO2", "space_group": "P4_2/mnm", "lattice_lengths_A": [4.587, 4.587, 2.957], "face": "(110)", "cells_in_the_ending": 1, "outer_planes_before_relaxing": "O, Ti₂O₂ at 1.3 Å, O at 2.5 Å", "hse06_gap_eV": 3.37, "spin_orbit_coupling_included": false, "bare_ionisation_energy_eV": 8.07, "bare_electron_affinity_eV": 4.69}, "film": {"formula": "TmMg", "space_group": "Pm-3m", "lattice_lengths_A": [3.736, 3.736, 3.736], "face": "(110)", "cells_in_the_ending": 1, "outer_planes_before_relaxing": "TmMg, TmMg at 2.6 Å", "bare_work_function_eV": 3.86}, "fit": "3 cells of TmMg(110) on 3 of TiO₂(110), with [1-11] along [1-10], in 57.6 Å² and 138 atoms; the film is strained by +0.3% and −3.0% in the plane and +0.9% along its normal", "values": {"electron_barrier_eV": 0.35, "hole_barrier_eV": 3.02, "work_of_separation_J_per_m2": 3.01, "shortest_distance_across_A": 2.11, "interface_dipole_eV": -1.18}, "standard_errors": {"electron_barrier_eV": 0.2, "hole_barrier_eV": 0.2}, "definitions": {"electron_barrier_eV": "The substrate's conduction edge less the Fermi level.", "hole_barrier_eV": "The Fermi level less the substrate's valence edge.", "work_of_separation_J_per_m2": "The energy to part the interface into two relaxed slabs, with the film still strained.", "shortest_distance_across_A": "The shortest distance between an atom of the substrate and one of the film.", "interface_dipole_eV": "How far joining raises the film's levels against the substrate's, from where a common vacuum level puts them.", "standard_errors": "Rough allowances for tied endings, a field in a slab or charge in r²SCAN's bands. They aren't statistical, and leave out the method's own error."}, "search": ["the learned potential PET-MAD, with D3's dispersion, relaxed 32 placings, and has a work of separation of 3.02 J/m² for this one", "TiO₂ ends, before relaxing and in one cell of its face, in O, Ti₂O₂ at 1.3 Å, O at 2.5 Å", "TmMg ends, before relaxing and in one cell of its face, in TmMg, TmMg at 2.6 Å", "the potential has no spin, and was given Y in place of Tm"], "other_endings": [], "bonding": "shortest distance across 2.11 Å (Mg–O, the film's atom first); contacts within 1.17 times their covalent radii and 0.7 Å of both atoms' shortest: Mg–O 10.4 per nm² at 2.11–2.25 Å, Tm–O 15.6 per nm² at 2.18–2.35 Å, Tm–Ti 1.7 per nm² at 2.86 Å, Mg–Ti 3.5 per nm² at 3.09 Å", "structure": {"cell_A": [[0.0, 6.488, 0.0], [-8.872, 0.0, 0.0], [0.0, 0.0, 44.8]], "symbols": "O Ti Ti O O O O Ti Ti O O O O Ti Ti O O O O Ti Ti O O O O Ti Ti O O O O Ti Ti O O O O Ti Ti O O O O Ti Ti O O O O Ti Ti O O O O Ti Ti O O O O Ti Ti O O O O Ti Ti O O O O Ti Ti O O O O Ti Ti O O O O Ti Ti O O O O Ti Ti O O O O Ti Ti O O O O Ti Ti O O O Tm Mg Tm Mg Tm Mg Tm Mg Tm Mg Tm Mg Tm Mg Tm Mg Tm Mg Tm Mg Tm Mg Tm Mg Tm Mg Tm Mg Tm Mg", "substrate_atoms": 108, "positions_from_the_learned_potential_A": [[-5.9, 6.48, 6.86], [-5.91, 3.24, 8.31], [-4.42, 0.0, 7.92], [-4.43, 2.03, 7.99], [-4.43, 4.46, 7.99], [-5.91, 0.0, 9.4], [-5.91, 3.24, 10.11], [-5.9, 6.49, 11.25], [-4.44, 3.24, 11.47], [-4.44, 5.19, 11.36], [-4.44, 1.3, 11.36], [-5.91, 3.24, 12.64], [-5.91, 0.0, 13.35], [-5.91, 3.24, 14.62], [-4.44, 0.0, 14.62], [-4.44, 1.97, 14.62], [-4.44, 4.51, 14.62], [-5.91, 0.0, 15.89], [-5.91, 3.24, 16.59], [-5.91, 0.0, 17.86], [-4.44, 3.24, 17.86], [-4.44, 5.22, 17.86], [-4.44, 1.27, 17.86], [-5.91, 3.24, 19.13], [-5.91, 0.0, 19.84], [-5.9, 3.25, 21.03], [-4.44, 0.0, 21.03], [-4.44, 1.96, 21.1], [-4.44, 4.53, 21.1], [-5.91, 6.48, 22.43], [-5.81, 3.26, 23.07], [-5.89, 0.05, 24.25], [-4.44, 3.25, 24.52], [-4.45, 5.25, 24.86], [-4.43, 1.25, 24.86], [-6.11, 3.3, 25.86], [-2.95, 6.48, 6.86], [-2.95, 3.24, 8.31], [-1.46, 0.0, 7.92], [-1.47, 2.03, 7.99], [-1.47, 4.46, 7.99], [-2.96, 0.0, 9.4], [-2.96, 3.24, 10.11], [-2.95, 6.49, 11.25], [-1.48, 3.24, 11.47], [-1.48, 5.19, 11.36], [-1.48, 1.3, 11.36], [-2.96, 3.24, 12.64], [-2.96, 0.0, 13.35], [-2.96, 3.24, 14.62], [-1.48, 0.0, 14.62], [-1.48, 1.97, 14.62], [-1.48, 4.51, 14.62], [-2.96, 0.0, 15.89], [-2.96, 3.24, 16.59], [-2.96, 0.0, 17.86], [-1.48, 3.24, 17.86], [-1.48, 5.22, 17.86], [-1.48, 1.27, 17.86], [-2.96, 3.24, 19.13], [-2.96, 0.0, 19.84], [-2.97, 3.24, 21.03], [-1.47, 0.0, 21.05], [-1.47, 1.97, 21.17], [-1.48, 4.52, 21.17], [-2.97, 6.49, 22.43], [-3.06, 3.24, 23.07], [-2.98, 6.45, 24.25], [-1.66, 3.23, 24.18], [-1.46, 5.14, 24.69], [-1.46, 1.27, 24.71], [-2.77, 3.19, 25.87], [-8.86, 6.48, 6.86], [-8.87, 3.24, 8.31], [-7.38, 0.0, 7.92], [-7.39, 2.03, 7.99], [-7.39, 4.46, 7.99], [-8.87, 0.0, 9.4], [-8.87, 3.24, 10.11], [-8.86, 6.49, 11.25], [-7.39, 3.24, 11.47], [-7.39, 5.19, 11.36], [-7.39, 1.3, 11.36], [0.0, 3.24, 12.64], [0.0, 0.0, 13.35], [0.0, 3.24, 14.62], [-7.39, 0.0, 14.62], [-7.39, 1.97, 14.62], [-7.39, 4.51, 14.62], [0.0, 0.0, 15.89], [0.0, 3.24, 16.59], [0.0, 0.0, 17.86], [-7.39, 3.24, 17.86], [-7.39, 5.22, 17.86], [-7.39, 1.27, 17.86], [0.0, 3.24, 19.13], [0.0, 0.0, 19.84], [-0.0, 3.25, 21.05], [-7.4, 0.01, 21.05], [-7.4, 1.97, 21.18], [-7.4, 4.52, 21.17], [-0.0, 6.49, 22.43], [-0.0, 3.25, 23.26], [-0.0, 0.0, 24.27], [-7.21, 3.26, 24.17], [-7.41, 5.22, 24.71], [-7.42, 1.35, 24.67], [-0.01, 3.25, 26.97], [-7.4, 5.4, 37.76], [-7.4, 2.16, 37.94], [-5.92, 1.07, 35.21], [-0.0, 6.48, 35.11], [-7.4, 5.4, 32.44], [-7.4, 2.15, 32.44], [-5.92, 0.97, 29.71], [-0.01, 6.48, 29.67], [-7.4, 4.98, 26.97], [-7.23, 1.78, 26.76], [-1.49, 1.07, 37.76], [-1.49, 4.32, 37.94], [-0.01, 3.24, 35.21], [-2.96, 2.16, 35.11], [-1.48, 1.07, 32.44], [-1.48, 4.32, 32.44], [-0.0, 3.24, 29.51], [-2.92, 2.21, 29.88], [-1.47, 1.5, 26.97], [-1.65, 4.69, 26.78], [-4.44, 3.24, 37.76], [-4.44, 6.48, 37.94], [-2.96, 5.4, 35.21], [-5.92, 4.32, 35.11], [-4.44, 3.24, 32.44], [-4.44, 6.48, 32.44], [-2.97, 5.5, 29.72], [-5.95, 4.26, 29.89], [-4.44, 3.22, 27.35], [-4.44, 6.47, 26.91]], "relaxed_positions_A": [[-5.9, 6.48, 6.86], [-5.91, 3.24, 8.31], [-4.42, 0.0, 7.92], [-4.43, 2.03, 7.99], [-4.43, 4.46, 7.99], [-5.91, 0.0, 9.4], [-5.91, 3.24, 10.11], [-5.9, 6.49, 11.25], [-4.44, 3.24, 11.47], [-4.44, 5.19, 11.36], [-4.44, 1.3, 11.36], [-5.91, 3.24, 12.64], [-5.91, 0.0, 13.35], [-5.91, 3.24, 14.62], [-4.44, 0.0, 14.62], [-4.44, 1.97, 14.62], [-4.44, 4.51, 14.62], [-5.91, 0.0, 15.89], [-5.91, 3.24, 16.59], [-5.91, 0.0, 17.86], [-4.44, 3.24, 17.86], [-4.44, 5.22, 17.86], [-4.44, 1.27, 17.86], [-5.91, 3.24, 19.13], [-5.91, 0.0, 19.84], [-5.9, 3.25, 21.04], [-4.44, -0.0, 21.07], [-4.44, 1.96, 21.1], [-4.43, 4.53, 21.1], [-5.91, 6.49, 22.47], [-5.82, 3.25, 23.07], [-5.89, 0.05, 24.3], [-4.44, 3.25, 24.47], [-4.46, 5.22, 24.82], [-4.42, 1.28, 24.81], [-6.08, 3.3, 25.89], [-2.95, 6.48, 6.86], [-2.95, 3.24, 8.31], [-1.46, 0.0, 7.92], [-1.47, 2.03, 7.99], [-1.47, 4.46, 7.99], [-2.96, 0.0, 9.4], [-2.96, 3.24, 10.11], [-2.95, 6.49, 11.25], [-1.48, 3.24, 11.47], [-1.48, 5.19, 11.36], [-1.48, 1.3, 11.36], [-2.96, 3.24, 12.64], [-2.96, 0.0, 13.35], [-2.96, 3.24, 14.62], [-1.48, 0.0, 14.62], [-1.48, 1.97, 14.62], [-1.48, 4.51, 14.62], [-2.96, 0.0, 15.89], [-2.96, 3.24, 16.59], [-2.96, 0.0, 17.86], [-1.48, 3.24, 17.86], [-1.48, 5.22, 17.86], [-1.48, 1.27, 17.86], [-2.96, 3.24, 19.13], [-2.96, 0.0, 19.84], [-2.97, 3.24, 21.04], [-1.48, -0.0, 21.07], [-1.47, 1.96, 21.17], [-1.47, 4.52, 21.17], [-2.96, 6.49, 22.47], [-3.05, 3.24, 23.07], [-2.98, 6.44, 24.3], [-1.65, 3.24, 24.21], [-1.42, 5.12, 24.74], [-1.44, 1.29, 24.75], [-2.79, 3.18, 25.89], [-8.86, 6.48, 6.86], [-8.87, 3.24, 8.31], [-7.38, 0.0, 7.92], [-7.39, 2.03, 7.99], [-7.39, 4.46, 7.99], [-8.87, 0.0, 9.4], [-8.87, 3.24, 10.11], [-8.86, 6.49, 11.25], [-7.39, 3.24, 11.47], [-7.39, 5.19, 11.36], [-7.39, 1.3, 11.36], [0.0, 3.24, 12.64], [0.0, 0.0, 13.35], [0.0, 3.24, 14.62], [-7.39, 0.0, 14.62], [-7.39, 1.97, 14.62], [-7.39, 4.51, 14.62], [0.0, 0.0, 15.89], [0.0, 3.24, 16.59], [0.0, 0.0, 17.86], [-7.39, 3.24, 17.86], [-7.39, 5.22, 17.86], [-7.39, 1.27, 17.86], [0.0, 3.24, 19.13], [0.0, 0.0, 19.84], [-0.0, 3.24, 21.07], [-7.39, 0.0, 21.07], [-7.4, 1.97, 21.17], [-7.4, 4.52, 21.17], [-0.0, 6.49, 22.45], [-0.0, 3.24, 23.27], [-0.0, -0.0, 24.27], [-7.23, 3.25, 24.21], [-7.43, 5.19, 24.75], [-7.45, 1.36, 24.74], [-0.0, 3.24, 27.05], [-7.4, 5.4, 37.64], [-7.4, 2.16, 37.82], [-5.92, 1.07, 35.09], [-0.0, 6.48, 34.99], [-7.39, 5.4, 32.32], [-7.39, 2.16, 32.32], [-5.93, 1.0, 29.65], [-0.0, 6.48, 29.51], [-7.37, 4.92, 26.94], [-7.21, 1.74, 26.8], [-1.48, 1.08, 37.64], [-1.48, 4.32, 37.82], [-0.01, 3.24, 35.09], [-2.96, 2.16, 34.99], [-1.48, 1.08, 32.32], [-1.48, 4.32, 32.32], [-0.0, 3.24, 29.4], [-2.94, 2.18, 29.79], [-1.5, 1.56, 26.94], [-1.66, 4.74, 26.81], [-4.44, 3.24, 37.64], [-4.44, 6.48, 37.82], [-2.96, 5.4, 35.09], [-5.92, 4.32, 34.99], [-4.44, 3.24, 32.32], [-4.44, 6.48, 32.32], [-2.95, 5.47, 29.65], [-5.94, 4.29, 29.79], [-4.44, 3.23, 27.32], [-4.44, 6.48, 27.03]], "largest_force_eV_per_A": 0.046}, "notes_on_the_results": {"known_limit": "The crystals have begun to react or mix, which the values include, where atoms have lost at least half of their shortest bonds to their own crystal and are bonded to the other: 1 O of TiO₂ (from Ti to Mg). Against measurements of liquid metals on crystals with a gap, this method's works of separation did worse than predicting no change. They are those of ideal, clean faces, and can be many times the measured ones, above all on diamond, SiC and nitrides. Where our DFT code holds a lanthanide's 4f shell in the core, it uses pslibrary's PAW files with an added f projector. That projector was set by agreement with VASP, so a repeat in VASP isn't wholly independent.", "warnings": ["The Fermi level has reached r²SCAN's own conduction band, whose carriers hold it back, so the barriers are less sure. The edges are read just behind the relaxed atoms.", "The interface has rearranged, moving an atom of O in TiO₂ by 1.4 Å. The work includes that, and another search could end elsewhere."]}, "run_times": ["structure search with the learned potential PET-MAD and D3 (138 atoms): 238 s on 16 vCPUs (Intel Xeon).", "r²SCAN+rVV10 potentials and edges of a bulk crystal in our DFT code (6 atoms): 4 s on 16 vCPUs (AMD EPYC).", "HSE06 band edges of a bulk crystal in our DFT code (6 atoms): 6 s on 16 vCPUs (AMD EPYC).", "r²SCAN+rVV10 relaxation of a slab in our DFT code, 3 runs (30 to 138 atoms): 40 to 393 s each on 16 vCPUs (AMD EPYC).", "r²SCAN+rVV10 single point of a slab in our DFT code, 3 runs (30 to 138 atoms): 36 to 363 s each on 16 vCPUs (AMD EPYC)."]}